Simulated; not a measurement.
{"title": "Ordered monolayers of R–COOH (R = butyl) on bare Au(111)", "method": "Plane-wave PAW DFT in VASP 6.6.1, at 0 K with no vibrations. rev-vdW-DF2 relaxed the structures, and r²SCAN+rVV10, optB88-vdW and BEEF-vdW are single points on those. The three vdW-DFs use VASP's recommended PAW datasets at 500 eV, and r²SCAN+rVV10 harder ones at 600 eV. The single points have real-space projectors, a dipole correction and on a metal a finer mesh of k-points than the relaxations. Smearing is Gaussian, of 0.15 eV on a metal and otherwise 0.03, and energies are extrapolated to none. At each density, rigid molecules with extended chains were packed from random starts, the learned potential PET-MAD-S with D3 relaxed and varied the best of those, and DFT relaxed the lowest few. The free molecule is the lowest of up to four conformers, with its chain extended.", "known_errors": "This kind of calculation missed our marks against measured monolayers, each of which was compared at its measured density, or else at the one with the lowest energy per molecule. For 33 layers the change of work function was off by 0.5 to 0.6 eV (69 to 87%, by the functional), mostly too negative, which is about as poor as guessing one value. Only 8 of those were measured from a clean face, and there rev-vdW-DF2 was off by 0.4 eV (56%). The tilts of 22 were off by 23° (109%), mostly too large. The thicknesses of 13 were off by 18%, and the densities of 18 by 19%, both mostly too small. The energies are unchecked. A second, harder search of 55 random layers found a packing over 0.1 eV lower for 3 of them, by up to 0.3 eV (16%). It moved their changes of work function, which depend strongly on the packing, by about 0.14 eV (12%) on average, and by up to 1.6 eV. Finer k-points moved 16 layers' energies by at most 0.02 eV (0.3% on average). The layer is a perfect crystal with at most three molecules in its cell, on a flat face. So small a cell can space the heads unevenly, which overstates a layer's crowding. A real layer has disordered chains, domains and pinholes, and may rebuild the face, as thiolates do on Cu, Ag and Au by binding adatoms. The search started from the stated form of the head, with acidic protons free to move, so another form may be lower. No barrier to forming the layer, or to its falling apart, was calculated. The energies leave out the entropy that a gas loses on binding, and any solvent, so they don't by themselves say which density forms. ", "face": {"name": "bare Au(111)", "made": "The slab was cut from the bulk crystal, with 4 atomic layers. The lowest 2 are held at the bulk's places. It keeps the lattice constants of r²SCAN+rVV10, and was relaxed again in each layer's own cell.", "caveat": "The slab lacks the real face's herringbone reconstruction."}, "molecule": {"formula": "C₅H₁₀O₂", "smiles": "OC(=O)CCCC", "R": "butyl"}, "equation": "R–COOH → RCOO* + ½ H₂", "notation": "* marks what is on the face, and a negative energy is downhill from the clean face and the gas. A tilt is from the face's normal, and the thickness runs from the clean face's highest atom to each molecule's highest, both other than H, and is averaged over the cell's molecules. The change of work function is that of the vacuum level over the face, against that under the slab.", "layers": [{"molecules_per_nm²": 5.49, "area_per_molecule_Å²": 18.2, "molecules_in_the_cell": 2, "k_points": "6×9", "energy_of_the_equation_per_molecule_eV": {"rev-vdW-DF2": -0.04, "r²SCAN+rVV10": -0.15, "optB88-vdW": -0.26, "BEEF-vdW": 0.42}, "energy_per_area_in_rev-vdW-DF2_eV_per_nm²": -0.2, "change_of_work_function_eV": {"rev-vdW-DF2": -1.03, "r²SCAN+rVV10": -0.87, "optB88-vdW": -0.97, "BEEF-vdW": -0.76}, "work_function_of_the_clean_slab_eV": {"rev-vdW-DF2": 5.48, "r²SCAN+rVV10": 5.28, "optB88-vdW": 5.49, "BEEF-vdW": 5.37}, "tilt_of_each_tail_degrees": [38, 40], "thickness_Å": 7.1, "gauche_bonds_within_the_cell's_tails": 0, "each_molecule's_bonds_to_the_face_Å": ["O–Au 2.20, O–Au 2.21", "O–Au 2.24, O–Au 2.25"], "packings_relaxed_with_the_potential": 80, "DFT's_other_packings_above_it_eV_per_molecule": [0.02, 0.04]}, {"molecules_per_nm²": 4.58, "area_per_molecule_Å²": 21.8, "molecules_in_the_cell": 1, "k_points": "9×9", "energy_of_the_equation_per_molecule_eV": {"rev-vdW-DF2": 0.0, "r²SCAN+rVV10": -0.06, "optB88-vdW": -0.21, "BEEF-vdW": 0.27}, "energy_per_area_in_rev-vdW-DF2_eV_per_nm²": 0.0, "change_of_work_function_eV": {"rev-vdW-DF2": -0.9, "r²SCAN+rVV10": -0.76, "optB88-vdW": -0.84, "BEEF-vdW": -0.62}, "work_function_of_the_clean_slab_eV": {"rev-vdW-DF2": 5.44, "r²SCAN+rVV10": 5.25, "optB88-vdW": 5.46, "BEEF-vdW": 5.34}, "tilt_of_each_tail_degrees": [40], "thickness_Å": 7.1, "gauche_bonds_within_the_cell's_tails": 0, "each_molecule's_bonds_to_the_face_Å": ["O–Au 2.22, O–Au 2.25"], "packings_relaxed_with_the_potential": 54, "DFT's_other_packings_above_it_eV_per_molecule": [0.01, 0.03]}, {"molecules_per_nm²": 3.92, "area_per_molecule_Å²": 25.5, "molecules_in_the_cell": 2, "k_points": "6×6", "energy_of_the_equation_per_molecule_eV": {"rev-vdW-DF2": -0.05, "r²SCAN+rVV10": -0.13, "optB88-vdW": -0.23, "BEEF-vdW": 0.35}, "energy_per_area_in_rev-vdW-DF2_eV_per_nm²": -0.2, "change_of_work_function_eV": {"rev-vdW-DF2": -0.71, "r²SCAN+rVV10": -0.58, "optB88-vdW": -0.69, "BEEF-vdW": -0.48}, "work_function_of_the_clean_slab_eV": {"rev-vdW-DF2": 5.5, "r²SCAN+rVV10": 5.3, "optB88-vdW": 5.51, "BEEF-vdW": 5.39}, "tilt_of_each_tail_degrees": [43, 81], "thickness_Å": 5.8, "gauche_bonds_within_the_cell's_tails": 0, "each_molecule's_bonds_to_the_face_Å": ["O–Au 2.23, O–Au 2.24", "O–Au 2.23, O–Au 2.27"], "packings_relaxed_with_the_potential": 80, "DFT's_other_packings_above_it_eV_per_molecule": [0.02, 0.09]}], "between_the_densities": {"molecules_per_nm²_with_the_lowest_energy_per_molecule": {"rev-vdW-DF2": 3.92, "r²SCAN+rVV10": 5.49, "optB88-vdW": 5.49, "BEEF-vdW": 4.58}, "one_density_is_within_0.05_eV_of_the_lowest_in_every_method": false, "energy_of_each_added_molecule_eV": {"from 3.92 to 4.58 per nm²": {"rev-vdW-DF2": 0.3, "r²SCAN+rVV10": 0.4, "optB88-vdW": -0.1, "BEEF-vdW": -0.2}, "from 4.58 to 5.49 per nm²": {"rev-vdW-DF2": -0.3, "r²SCAN+rVV10": -0.6, "optB88-vdW": -0.5, "BEEF-vdW": 1.2}}, "note": "An added molecule's energy is a small difference between two layers, which magnifies their errors several times."}, "structure_of_one_layer": {"molecules_per_nm²": 4.58, "cell_Å": [[-0.0, 5.022, 0.0], [-4.349, -2.511, 0.0], [0.0, 0.0, 36.0]], "atoms_Å": ["Au -2.90 1.67 1.00 held", "Au -1.45 0.84 3.37 held", "Au 0.03 0.00 5.77", "Au -2.89 1.70 8.17", "Au -1.45 -0.84 1.00 held", "Au 0.00 3.35 3.37 held", "Au -2.92 0.01 5.77", "Au -1.44 -0.83 8.07", "Au 0.00 1.67 1.00 held", "Au -2.90 -1.67 3.37 held", "Au -1.45 2.50 5.74", "Au 0.00 1.70 8.13", "O -2.57 1.56 10.40", "C -1.41 1.45 10.91", "O -0.28 1.56 10.32", "C -1.35 1.09 12.39", "C -0.05 1.47 13.08", "C 0.04 0.95 14.51", "C 1.34 1.35 15.21", "H -1.50 -0.01 12.42", "H -2.23 1.53 12.88", "H 0.79 1.08 12.48", "H 0.06 2.57 13.07", "H -0.83 1.32 15.10", "H -0.06 -0.16 14.51", "H 1.40 0.95 16.23", "H 2.21 0.99 14.65", "H 1.42 2.45 15.27"]}, "run_times": ["rev-vdW-DF2 relaxation of a molecule in VASP, with the learned potential PET-MAD-S choosing the steps, 2 runs (17 atoms): 191 to 204 s each on 32 vCPUs (AMD EPYC).", "single points of a molecule in VASP, in rev-vdW-DF2, optB88-vdW, BEEF-vdW (17 atoms): 233 s on 32 vCPUs (AMD EPYC).", "single points of a molecule in VASP, in r²SCAN+rVV10 (17 atoms): 247 s on 32 vCPUs (Intel Xeon).", "rev-vdW-DF2 relaxation of a molecule in VASP, with the learned potential PET-MAD-S choosing the steps (2 atoms): 160 s on 8 vCPUs (AMD EPYC).", "single points of a molecule in VASP, in rev-vdW-DF2, optB88-vdW, BEEF-vdW (2 atoms): 206 s on 8 vCPUs (AMD EPYC).", "single points of a molecule in VASP, in r²SCAN+rVV10 (2 atoms): 183 s on 8 vCPUs (AMD EPYC).", "search over packings with the learned potential PET-MAD-S and D3, 2 runs (52 to 60 atoms): 242 to 378 s each on 32 vCPUs (AMD EPYC, Intel Xeon).", "rev-vdW-DF2 relaxation in VASP, with the learned potential PET-MAD-S choosing the steps, 6 runs (52 to 60 atoms): 432 to 3,032 s each on 32 vCPUs (AMD EPYC, Intel Xeon).", "rev-vdW-DF2 relaxation in VASP, with the learned potential PET-MAD-S choosing the steps, 10 runs (12 to 28 atoms): 335 to 1,014 s each on 16 vCPUs (AMD EPYC, Intel Xeon).", "single points in VASP, in rev-vdW-DF2, optB88-vdW, BEEF-vdW, 3 runs (52 to 60 atoms): 1,524 to 1,948 s each on 32 vCPUs (AMD EPYC).", "single points in VASP, in r²SCAN+rVV10, 6 runs (12 to 60 atoms): 898 to 3,992 s each on 32 vCPUs (AMD EPYC, Intel Xeon).", "single points in VASP, in rev-vdW-DF2, with spin, 2 runs (52 to 60 atoms): 703 to 863 s each on 32 vCPUs (AMD EPYC, Intel Xeon).", "single points in VASP, in rev-vdW-DF2, optB88-vdW, BEEF-vdW, 5 runs (12 to 28 atoms): 1,255 to 2,278 s each on 16 vCPUs (AMD EPYC).", "search over packings with the learned potential PET-MAD-S and D3 (28 atoms): 174 s on 16 vCPUs (AMD EPYC).", "single points in VASP, in rev-vdW-DF2, with spin (28 atoms): 502 s on 16 vCPUs (AMD EPYC)."]}